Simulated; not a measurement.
{"series": "Mg clusters on TiN(111), with a full layer of O in the places of the next N", "what_changes": "the number of atoms", "about": "These values are gathered from the members' own records, and the series may have further members that aren't given here. A pair of members is compared in the methods that have both. The methods disagree on it if two put it in opposite orders, each by more than any stated margin, and it's otherwise too close to tell if one is within that margin. Signs are counted likewise. A percentage is null where the mean size is within the margin. Agreement between methods doesn't show that they're right.", "quantities": [{"quantity": "binding of the last atom, against a lone adatom, in eV", "methods_and_checks": ["Slab DFT in our DFT code, on the lowest flat and heaped clusters that a search with learned potentials and DFT found. Each semilocal method relaxed those, and any hybrid's or VASP's values are single points. A positive binding is a gain. One that breaks or much stretches a bond of the slab counts as reacted, and is used only where no other was found, or where most clusters react. A cluster is heaped if an atom sits on top of others, or stands over 1.2 Å above one and clearly further from the slab, so an upright one counts. Any other is called flat, and can be tilted, puckered or even three-dimensional. Either may be a saddle. This method missed our own marks against measurements. In r²SCAN+rVV10, dimers' binding on metals had a median error of 47% (0.09 eV; always guessing the measured median gives 34%), too strong in 6 of 14, with the right sign in 10 of 11 changes over 0.1 eV. Lone atoms' binding, nearly all on metals, had a median error of 26% (0.53 eV; always guessing the measured median gives 15%), too strong in 21 of 26, with the right sign in 48 of 62 changes over 0.1 eV. Whether the flat cluster of six is the lower gave the observed wetting in 50 of 59 pairs, and wrongly said 'wets' in 9 and 'does not wet' in 0, while guessing that metals alone are wetted gets 50. No nitride, silica or passivated face was among these. The search can miss a form's lowest cluster, and the slab, its mesh or a sheet's cell can be too small. A search of twice the effort from another seed, on 25 random pairs whose surface mostly stays intact, ended over 0.1 eV lower for 8 of 129 structures and as much higher for 1 (by at most 1.2 eV, or 11% of that one's binding against free atoms). It found 6 forms that the first hadn't, and missed 3. With a denser mesh (and a metal one layer thicker) or a wider sheet, the binding per atom of 12 clusters of four against free atoms moved by at most 0.09 eV (2%). Heaped less flat moved by at most 0.11 eV (10% of its mean size), but for one case whose new search missed the lowest heap, by 2.0 eV."], "members": [{"member": "2 atoms", "r²SCAN+rVV10": -0.41, "RPBE": -0.44, "PBEsol": -0.52}, {"member": "3 atoms", "r²SCAN+rVV10": -0.27, "RPBE": -0.18, "PBEsol": -0.2}, {"member": "4 atoms", "r²SCAN+rVV10": -0.72, "RPBE": -0.76, "PBEsol": -0.8}], "agreement": {"margin": 0.05, "all methods": {"on_each_member's_sign": {"agree": 3, "disagree": 0}, "on_each_pair's_order": {"agree": 3, "disagree": 0}}, "RPBE against r²SCAN+rVV10": {"on_each_member's_sign": {"agree": 3, "disagree": 0}, "on_each_pair's_order": {"agree": 3, "disagree": 0}, "mean_difference": 0.00667, "mean_absolute_difference_as_percent_of_the_mean_size": 11.4, "mean_absolute_difference_in_changes_between_members_as_percent_of_their_mean_size": 28.9}, "PBEsol against r²SCAN+rVV10": {"on_each_member's_sign": {"agree": 3, "disagree": 0}, "on_each_pair's_order": {"agree": 3, "disagree": 0}, "mean_difference": -0.04, "mean_absolute_difference_as_percent_of_the_mean_size": 18.6, "mean_absolute_difference_in_changes_between_members_as_percent_of_their_mean_size": 40.0}}}, {"quantity": "energy per atom over the bulk metal, in eV", "methods_and_checks": ["Slab DFT in our DFT code, on the lowest flat and heaped clusters that a search with learned potentials and DFT found. Each semilocal method relaxed those, and any hybrid's or VASP's values are single points. A positive binding is a gain. One that breaks or much stretches a bond of the slab counts as reacted, and is used only where no other was found, or where most clusters react. A cluster is heaped if an atom sits on top of others, or stands over 1.2 Å above one and clearly further from the slab, so an upright one counts. Any other is called flat, and can be tilted, puckered or even three-dimensional. Either may be a saddle. This method missed our own marks against measurements. In r²SCAN+rVV10, dimers' binding on metals had a median error of 47% (0.09 eV; always guessing the measured median gives 34%), too strong in 6 of 14, with the right sign in 10 of 11 changes over 0.1 eV. Lone atoms' binding, nearly all on metals, had a median error of 26% (0.53 eV; always guessing the measured median gives 15%), too strong in 21 of 26, with the right sign in 48 of 62 changes over 0.1 eV. Whether the flat cluster of six is the lower gave the observed wetting in 50 of 59 pairs, and wrongly said 'wets' in 9 and 'does not wet' in 0, while guessing that metals alone are wetted gets 50. No nitride, silica or passivated face was among these. The search can miss a form's lowest cluster, and the slab, its mesh or a sheet's cell can be too small. A search of twice the effort from another seed, on 25 random pairs whose surface mostly stays intact, ended over 0.1 eV lower for 8 of 129 structures and as much higher for 1 (by at most 1.2 eV, or 11% of that one's binding against free atoms). It found 6 forms that the first hadn't, and missed 3. With a denser mesh (and a metal one layer thicker) or a wider sheet, the binding per atom of 12 clusters of four against free atoms moved by at most 0.09 eV (2%). Heaped less flat moved by at most 0.11 eV (10% of its mean size), but for one case whose new search missed the lowest heap, by 2.0 eV."], "members": [{"member": "2 atoms", "r²SCAN+rVV10": -0.74, "RPBE": -0.49, "PBEsol": -0.65}, {"member": "3 atoms", "r²SCAN+rVV10": -0.72, "RPBE": -0.5, "PBEsol": -0.67}, {"member": "4 atoms", "r²SCAN+rVV10": -0.6, "RPBE": -0.36, "PBEsol": -0.53}], "agreement": {"margin": 0.04, "all methods": {"on_each_member's_sign": {"agree": 3, "disagree": 0}, "on_each_pair's_order": {"agree": 2, "disagree": 0, "too_close_to_tell": 1}}, "RPBE against r²SCAN+rVV10": {"on_each_member's_sign": {"agree": 3, "disagree": 0}, "on_each_pair's_order": {"agree": 2, "disagree": 0, "too_close_to_tell": 1}, "mean_difference": 0.237, "mean_absolute_difference_as_percent_of_the_mean_size": 34.5, "mean_absolute_difference_in_changes_between_members_as_percent_of_their_mean_size": 21.4}, "PBEsol against r²SCAN+rVV10": {"on_each_member's_sign": {"agree": 3, "disagree": 0}, "on_each_pair's_order": {"agree": 2, "disagree": 0, "too_close_to_tell": 1}, "mean_difference": 0.07, "mean_absolute_difference_as_percent_of_the_mean_size": 10.2, "mean_absolute_difference_in_changes_between_members_as_percent_of_their_mean_size": 28.6}}}, {"quantity": "heaped less flat, for the whole cluster (positive if flat is lower), in eV", "methods_and_checks": ["Slab DFT in our DFT code, on the lowest flat and heaped clusters that a search with learned potentials and DFT found. Each semilocal method relaxed those, and any hybrid's or VASP's values are single points. A positive binding is a gain. One that breaks or much stretches a bond of the slab counts as reacted, and is used only where no other was found, or where most clusters react. A cluster is heaped if an atom sits on top of others, or stands over 1.2 Å above one and clearly further from the slab, so an upright one counts. Any other is called flat, and can be tilted, puckered or even three-dimensional. Either may be a saddle. This method missed our own marks against measurements. In r²SCAN+rVV10, dimers' binding on metals had a median error of 47% (0.09 eV; always guessing the measured median gives 34%), too strong in 6 of 14, with the right sign in 10 of 11 changes over 0.1 eV. Lone atoms' binding, nearly all on metals, had a median error of 26% (0.53 eV; always guessing the measured median gives 15%), too strong in 21 of 26, with the right sign in 48 of 62 changes over 0.1 eV. Whether the flat cluster of six is the lower gave the observed wetting in 50 of 59 pairs, and wrongly said 'wets' in 9 and 'does not wet' in 0, while guessing that metals alone are wetted gets 50. No nitride, silica or passivated face was among these. The search can miss a form's lowest cluster, and the slab, its mesh or a sheet's cell can be too small. A search of twice the effort from another seed, on 25 random pairs whose surface mostly stays intact, ended over 0.1 eV lower for 8 of 129 structures and as much higher for 1 (by at most 1.2 eV, or 11% of that one's binding against free atoms). It found 6 forms that the first hadn't, and missed 3. With a denser mesh (and a metal one layer thicker) or a wider sheet, the binding per atom of 12 clusters of four against free atoms moved by at most 0.09 eV (2%). Heaped less flat moved by at most 0.11 eV (10% of its mean size), but for one case whose new search missed the lowest heap, by 2.0 eV."], "members": [{"member": "3 atoms", "r²SCAN+rVV10": 1.5, "RPBE": 1.14, "PBEsol": 1.57}, {"member": "4 atoms", "r²SCAN+rVV10": 1.15, "RPBE": 0.73, "PBEsol": 1.08}], "agreement": {"margin": 0.05, "all methods": {"on_each_member's_sign": {"agree": 2, "disagree": 0}, "on_each_pair's_order": {"agree": 1, "disagree": 0}}, "RPBE against r²SCAN+rVV10": {"on_each_member's_sign": {"agree": 2, "disagree": 0}, "on_each_pair's_order": {"agree": 1, "disagree": 0}, "mean_difference": -0.39, "mean_absolute_difference_as_percent_of_the_mean_size": 29.4, "mean_absolute_difference_in_changes_between_members_as_percent_of_their_mean_size": 17.1}, "PBEsol against r²SCAN+rVV10": {"on_each_member's_sign": {"agree": 2, "disagree": 0}, "on_each_pair's_order": {"agree": 1, "disagree": 0}, "mean_difference": 0.0, "mean_absolute_difference_as_percent_of_the_mean_size": 5.3, "mean_absolute_difference_in_changes_between_members_as_percent_of_their_mean_size": 40.0}}}]}